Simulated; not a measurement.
{"material": "P4₂/mnm PbO₂(100) on Fm-3m BaS(100)", "family": "junctions of semiconductors and insulators", "design": {"substrate": "BaS", "film": "PbO2", "fit": 1}, "method": "Our DFT code. r²SCAN+rVV10 with PAW at 480 eV and a dipole correction, on two stoichiometric slabs that meet at one interface, in vacuum. A metal's slab is about 12 Å thick, and another's about 18 to 22 Å, or less in the densest crystals. The learned potential PET-MAD, with D3, thins the strained film, relaxes each slab's far face, and searches the placings of a few stored endings. It moves a magnetic metal, and some other magnets, only as a whole, and those thin as a usual metal does. For up to three pairs of endings, DFT then relaxes up to 6 Å on each side of the interface, with the rest of the film rigid, and the same atoms of each slab alone. The values are those of the pair with the highest work of separation less the cost of its two cuts, which is the potential's less what the bare slabs gain in DFT. Band edges are the unstrained bulk crystals' in HSE06, plus spin–orbit shifts from r²SCAN in VASP where an element is as heavy as Cu (in a magnet, only with Se, Br, Te or I). They are lined up by the atoms' potentials in each slab's middle, and followed to the interface along any field there. Where a metal's carriers enter r²SCAN's own bands, they are read just behind the relaxed atoms. The crystals were relaxed once beforehand in VASP's r²SCAN+rVV10, and PET-MAD ranked their faces.", "check_against_measurements": {"summary": "The valence offsets were compared with published measurements on 103 pairs, whatever face was measured, and the conduction offsets on 40, many of them derived from measured gaps. They were 0.91 and 0.93 eV off (root mean square). Half of the valence offsets were within 0.38 eV, but 19 missed by over 1 eV, and the worst by 3.9 eV. Sorted afterwards, those with a face that is said to be made neutral by a partly filled plane, or with a warning of a field, did no better than predicting no change, and those with a gap of over 6 eV were about 1.2 eV off. The work and the dipole are unchecked. About a fifth of the library was added after this comparison: most of its magnets, ordered alloys and semimetals, every crystal of over 24 atoms, and those with Pr, Nd or a noble gas.", "properties": {"valence offset": {"bar": "missed, with a mean error in a change of 0.92 eV, against a bar of 0.35 and 1.76 for predicting no change", "least_change_taken_as_resolved": "0.95 eV"}, "conduction offset": {"bar": "missed, with a mean error in a change of 0.70 eV, against a bar of 0.35 and 1.42 for predicting no change", "least_change_taken_as_resolved": "0.95 eV"}}}, "known_limit": "Our DFT code often warns that a k-mesh, which is shifted off Γ, lacks the crystal's symmetry. For 107 bulk crystals with that warning, the HSE06 gaps were within 0.1 eV of VASP's. Its effect on the slabs is untested.", "no_result": "PbO₂ has no gap in HSE06 with spin–orbit coupling.", "run_times": ["r²SCAN+rVV10 potentials and edges of a bulk crystal in our DFT code, 2 runs (2 to 6 atoms): 5 to 19 s each on 16 vCPUs (AMD EPYC, Intel Xeon).", "HSE06 band edges of a bulk crystal in our DFT code, 2 runs (2 to 6 atoms): 8 to 9 s each on 16 vCPUs (AMD EPYC).", "structure search with the learned potential PET-MAD and D3 (222 atoms): 576 s on 16 vCPUs (AMD EPYC)."]}